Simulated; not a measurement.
{"material": "P4₃2₁2 Cu₂S(100) on R-3m NaInSe₂(01-12)", "family": "junctions of semiconductors and insulators", "design": {"substrate": "NaInSe2", "film": "Cu2S", "fit": 1}, "method": "One abrupt interface between two stoichiometric slabs in vacuum, at 0 K, with the film strained to the substrate. Indices are on the axes of each space group's standard setting. Each crystal was relaxed beforehand in r²SCAN+rVV10 in VASP. The learned potential PET-MAD ranked its faces and endings, and with D3 chose the arrangement, and but for magnetic metals and some other magnets set the film's thinning and inner displacements and each slab's far face, which DFT holds as they are. r²SCAN+rVV10 in our DFT code (PAW, 480 eV, dipole correction) relaxed up to 6 Å on each side of the interface, and the same atoms of each slab alone, for up to three pairs of endings. The values are those of the pair with the highest work of separation less the cost of its two cuts, which is the potential's less what the bare slabs gain in DFT. Band edges are those of the unstrained bulk crystals in HSE06, plus any spin–orbit shift from r²SCAN in VASP, lined up by the atoms' potentials in each slab's middle, and followed to the interface along any field there.", "check_against_measurements": {"summary": "The valence offsets were compared with published measurements on 103 pairs, whatever face was measured, and the conduction offsets on 40, many of them derived from measured gaps. They were 0.91 and 0.93 eV off (root mean square). Half of the valence offsets were within 0.38 eV, but 19 missed by over 1 eV, and the worst by 3.9 eV. Sorted afterwards, those with a face that is said to be made neutral by a partly filled plane, or with a warning of a field, did no better than predicting no change, and those with a gap of over 6 eV were about 1.2 eV off. The work and the dipole are unchecked. About a fifth of the library was added after this comparison: most of its magnets, ordered alloys and semimetals, every crystal of over 24 atoms, and those with Pr, Nd or a noble gas.", "properties": {"valence offset": {"bar": "missed, with a mean error in a change of 0.92 eV, against a bar of 0.35 and 1.76 for predicting no change", "least_change_taken_as_resolved": "0.95 eV"}, "conduction offset": {"bar": "missed, with a mean error in a change of 0.70 eV, against a bar of 0.35 and 1.42 for predicting no change", "least_change_taken_as_resolved": "0.95 eV"}}}, "known_limit": "Our DFT code often warns that a k-mesh, which is shifted off Γ, lacks the crystal's symmetry. For 107 bulk crystals with that warning, the HSE06 gaps were within 0.1 eV of VASP's. Its effect on the slabs is untested.", "warnings": ["Nothing tests how far the two crystals would react in time, or whether this interface could be grown. Other faces, endings or oxygen contents can give very different values."], "caution": "Some of these results are doubtful; see the notes after them.", "substrate": {"formula": "NaInSe2", "space_group": "R-3m", "lattice_lengths_A": [3.979, 3.979, 20.692], "face": "(01-12)", "cells_in_the_ending": 1, "outer_planes_before_relaxing": "Se, NaIn at 1.6 Å (the cut goes through a plane of Se₂, and leaves it partly filled, with Se)", "on_the_relaxed_bare_face": "each element's outermost atom lies at a depth of 0.0 Å for Se, 1.6 Å for In and 1.6 Å for Na", "hse06_gap_eV": 1.78, "r2scan_rvv10_gap_without_spin_orbit_coupling_eV": 1.46, "spin_orbit_coupling_included": true, "bare_ionisation_energy_eV": 6.56, "bare_electron_affinity_eV": 4.78}, "film": {"formula": "Cu2S", "space_group": "P4_32_12", "lattice_lengths_A": [3.968, 3.968, 11.116], "face": "(100)", "cells_in_the_ending": 1, "outer_planes_before_relaxing": "Cu, CuS at 0.7 Å, Cu at 2.0 Å, Cu₂S₂ at 2.6 Å (the cut goes through a plane of Cu₂S₂, and leaves it partly filled, with CuS)", "on_the_relaxed_bare_face": "each element's outermost atom lies at a depth of 0.0 Å for S and 0.9 Å for Cu", "note": "The lattice lengths are the unstrained crystal's, and the bare levels the strained film's.", "hse06_gap_eV": 1.32, "r2scan_rvv10_gap_without_spin_orbit_coupling_eV": 0.51, "spin_orbit_coupling_included": true, "bare_ionisation_energy_eV": 6.02, "bare_electron_affinity_eV": 4.7}, "fit": "2 cells of Cu₂S(100) on 3 of NaInSe₂(01-12), with [010] along [2-1-10], in 86.8 Å² and 228 atoms; the film is strained by +0.3% and −1.9% in the plane and +1.3% along its normal", "values": {"valence_offset_eV": 0.99, "conduction_offset_eV": 0.53, "work_of_separation_J_per_m2": 0.59, "shortest_distance_across_A": 2.33, "interface_dipole_eV": 0.45, "alignment": "staggered (type II), with the lower conduction edge in NaInSe₂ and the higher valence edge in Cu₂S"}, "standard_errors": {"valence_offset_eV": 0.2, "conduction_offset_eV": 0.2, "interface_dipole_eV": 0.2}, "definitions": {"valence_offset_eV": "The film's valence edge less the substrate's.", "conduction_offset_eV": "The film's conduction edge less the substrate's.", "work_of_separation_J_per_m2": "The energy to part the interface into two relaxed slabs, with the film still strained.", "shortest_distance_across_A": "The shortest distance between an atom of the substrate and one of the film.", "interface_dipole_eV": "How far joining raises the film's levels against the substrate's, from where a common vacuum level puts them.", "standard_errors": "Rough allowances for tied endings, a field in a slab, charge in r²SCAN's bands or a semimetal's gap on the k-mesh. They aren't statistical, and leave out the method's own error."}, "search": ["the learned potential PET-MAD, with D3's dispersion, relaxed 32 placings, and has a work of separation of 0.69 J/m² for this one", "NaInSe₂ ends, before relaxing and in one cell of its face, in Se, NaIn at 1.6 Å (the cut goes through a plane of Se₂, and leaves it partly filled, with Se)", "Cu₂S ends, before relaxing and in one cell of its face, in Cu, CuS at 0.7 Å, Cu at 2.0 Å, Cu₂S₂ at 2.6 Å (the cut goes through a plane of Cu₂S₂, and leaves it partly filled, with CuS)", "Cu₂S is chiral, and the search may have laid it in either hand"], "other_endings": [], "bonding": "shortest distance across 2.33 Å (Cu–Se, the film's atom first); contacts within 1.17 times their covalent radii and 0.7 Å of both atoms' shortest: Cu–Se 4.6 per nm² at 2.33–2.44 Å, S–Na 2.3 per nm² at 2.66–2.79 Å, S–In 1.2 per nm² at 2.69 Å, Cu–In 1.2 per nm² at 3.13 Å, Cu–Na 1.2 per nm² at 3.35 Å", "structure": {"cell_A": [[3.979, 0.0, 0.0], [0.0, 21.81, 0.0], [0.0, 0.0, 61.44]], "symbols": "Se Na In Se Se Na In Se Se Na In Se Se Na In Se Se Na In Se Se Na In Se Se Na In Se Se Na In Se Se Na In Se Se Na In Se Se Na In Se Se Na In Se Se Na In Se Se Na In Se Se Na In Se Se Na In Se Se Na In Se Se Na In Se Se Na In Se Se Na In Se Se Na In Se Cu Cu S Cu S Cu Cu S Cu Cu S Cu Cu S Cu Cu S Cu Cu S Cu Cu S Cu Cu S Cu Cu S Cu Cu S Cu Cu S Cu Cu S Cu Cu S Cu Cu S Cu Cu S Cu Cu S Cu Cu S Cu Cu S Cu Cu S Cu Cu S Cu Cu S Cu Cu S Cu S Cu Cu Cu Cu S Cu S Cu Cu S Cu Cu S Cu Cu S Cu Cu S Cu Cu S Cu Cu S Cu Cu S Cu Cu S Cu Cu S Cu Cu S Cu Cu S Cu Cu S Cu Cu S Cu Cu S Cu Cu S Cu Cu S Cu Cu S Cu Cu S Cu Cu S Cu Cu S Cu Cu S Cu S Cu Cu", "substrate_atoms": 84, "positions_from_the_learned_potential_A": [[0.03, 5.42, 6.77], [0.01, 0.6, 8.38], [2.01, 4.71, 8.33], [3.97, 3.27, 9.81], [2.0, 6.66, 10.18], [1.99, 1.91, 11.62], [0.0, 5.43, 11.64], [1.99, 4.36, 13.21], [3.98, 0.38, 13.32], [0.0, 2.91, 14.9], [1.99, 6.55, 14.9], [0.0, 5.44, 16.48], [1.99, 1.47, 16.59], [1.99, 4.0, 18.17], [0.0, 0.37, 18.17], [1.99, 6.53, 19.75], [3.98, 2.56, 19.86], [0.0, 5.09, 21.44], [1.99, 1.46, 21.44], [0.0, 0.35, 23.02], [1.99, 3.65, 23.13], [2.02, 6.15, 24.74], [0.02, 2.57, 24.66], [2.03, 1.36, 26.11], [0.03, 4.79, 26.5], [3.92, 0.01, 27.9], [2.11, 3.36, 27.85], [0.15, 2.45, 29.37], [0.03, 12.69, 6.77], [0.01, 7.87, 8.38], [2.01, 11.98, 8.33], [3.97, 10.54, 9.81], [2.0, 13.93, 10.18], [1.99, 9.18, 11.62], [0.0, 12.7, 11.64], [1.99, 11.63, 13.21], [3.98, 7.65, 13.32], [0.0, 10.18, 14.9], [1.99, 13.82, 14.9], [0.0, 12.71, 16.48], [1.99, 8.74, 16.59], [1.99, 11.27, 18.17], [0.0, 7.64, 18.17], [1.99, 13.8, 19.75], [3.98, 9.83, 19.86], [0.0, 12.36, 21.44], [1.99, 8.73, 21.44], [0.0, 7.62, 23.02], [1.99, 10.92, 23.13], [2.0, 13.48, 24.68], [0.01, 9.83, 24.67], [2.02, 8.76, 26.34], [0.02, 12.12, 26.39], [0.02, 7.59, 28.11], [2.07, 10.93, 27.93], [0.12, 10.61, 29.66], [0.03, 19.96, 6.77], [0.01, 15.14, 8.38], [2.01, 19.25, 8.33], [3.97, 17.81, 9.81], [2.0, 21.2, 10.18], [1.99, 16.45, 11.62], [0.0, 19.97, 11.64], [1.99, 18.9, 13.21], [3.98, 14.92, 13.32], [0.0, 17.45, 14.9], [1.99, 21.09, 14.9], [0.0, 19.98, 16.48], [1.99, 16.01, 16.59], [1.99, 18.54, 18.17], [0.0, 14.91, 18.17], [1.99, 21.07, 19.75], [3.98, 17.1, 19.86], [0.0, 19.63, 21.44], [1.99, 16.0, 21.44], [0.0, 14.89, 23.02], [1.99, 18.19, 23.13], [1.92, 20.68, 24.62], [3.97, 17.05, 24.68], [2.01, 15.95, 26.41], [3.81, 19.19, 26.34], [0.05, 14.53, 28.11], [1.73, 18.2, 27.9], [1.86, 20.35, 29.39], [1.32, 12.14, 53.82], [2.79, 9.87, 53.58], [3.35, 11.61, 54.67], [3.27, 12.01, 52.35], [2.2, 8.18, 52.42], [0.89, 10.09, 51.9], [3.7, 14.71, 51.68], [1.76, 14.12, 52.47], [0.26, 7.56, 51.55], [1.27, 12.55, 51.01], [3.89, 16.58, 50.33], [1.55, 14.9, 50.05], [2.54, 9.03, 50.35], [3.77, 11.11, 50.14], [1.86, 6.52, 49.49], [0.3, 12.86, 48.71], [2.25, 8.42, 48.23], [0.9, 10.25, 48.22], [3.63, 15.7, 48.21], [2.27, 13.88, 48.19], [0.27, 7.51, 47.57], [2.27, 12.06, 46.85], [0.28, 16.59, 46.22], [1.63, 14.77, 46.2], [2.89, 9.32, 46.2], [0.26, 11.14, 46.19], [2.26, 6.6, 45.55], [0.26, 12.96, 44.83], [2.25, 8.42, 44.21], [0.9, 10.25, 44.2], [3.63, 15.7, 44.19], [2.27, 13.88, 44.18], [0.27, 7.51, 43.55], [2.27, 12.06, 42.83], [0.28, 16.59, 42.2], [1.63, 14.77, 42.18], [2.89, 9.32, 42.18], [0.26, 11.14, 42.17], [2.26, 6.6, 41.54], [0.26, 12.96, 40.82], [2.25, 8.42, 40.19], [0.9, 10.25, 40.18], [3.63, 15.7, 40.17], [2.27, 13.88, 40.16], [0.27, 7.51, 39.53], [2.27, 12.06, 38.81], [0.28, 16.59, 38.18], [1.63, 14.77, 38.16], [2.89, 9.32, 38.17], [0.26, 11.14, 38.16], [2.26, 6.6, 37.52], [0.26, 12.96, 36.8], [2.25, 8.42, 36.17], [0.9, 10.25, 36.16], [3.63, 15.7, 36.15], [2.27, 13.88, 36.14], [0.26, 7.53, 35.55], [2.28, 12.04, 34.81], [0.81, 16.43, 34.34], [2.27, 14.49, 33.87], [3.02, 9.43, 34.29], [0.29, 11.31, 34.06], [2.16, 6.94, 33.7], [0.76, 12.89, 32.47], [2.15, 8.84, 32.24], [0.28, 10.31, 32.0], [0.33, 15.39, 32.39], [2.73, 13.79, 31.73], [0.14, 7.66, 32.23], [0.53, 16.67, 29.85], [2.43, 15.83, 30.75], [2.09, 6.84, 30.96], [1.32, 1.23, 53.82], [2.79, 20.78, 53.58], [3.35, 0.71, 54.67], [3.27, 1.11, 52.35], [2.2, 19.08, 52.42], [0.89, 21.0, 51.9], [3.7, 3.8, 51.68], [1.76, 3.22, 52.47], [0.26, 18.46, 51.55], [1.27, 1.64, 51.01], [3.89, 5.67, 50.33], [1.55, 4.0, 50.05], [2.54, 19.93, 50.35], [3.77, 0.2, 50.14], [1.86, 17.43, 49.49], [0.3, 1.96, 48.71], [2.25, 19.33, 48.23], [0.9, 21.16, 48.22], [3.63, 4.79, 48.21], [2.27, 2.97, 48.19], [0.27, 18.42, 47.57], [2.27, 1.15, 46.85], [0.28, 5.69, 46.22], [1.63, 3.86, 46.2], [2.89, 20.22, 46.2], [0.26, 0.24, 46.19], [2.26, 17.5, 45.55], [0.26, 2.05, 44.83], [2.25, 19.33, 44.21], [0.9, 21.16, 44.2], [3.63, 4.79, 44.19], [2.27, 2.97, 44.18], [0.27, 18.42, 43.55], [2.27, 1.15, 42.83], [0.28, 5.69, 42.2], [1.63, 3.86, 42.18], [2.89, 20.22, 42.18], [0.26, 0.24, 42.17], [2.26, 17.5, 41.54], [0.26, 2.05, 40.82], [2.25, 19.33, 40.19], [0.9, 21.16, 40.18], [3.63, 4.79, 40.17], [2.27, 2.97, 40.16], [0.27, 18.42, 39.53], [2.27, 1.15, 38.81], [0.28, 5.69, 38.18], [1.63, 3.86, 38.16], [2.89, 20.22, 38.17], [0.26, 0.24, 38.16], [2.26, 17.5, 37.52], [0.26, 2.05, 36.8], [2.25, 19.33, 36.17], [0.9, 21.16, 36.16], [3.63, 4.79, 36.15], [2.27, 2.97, 36.14], [0.23, 18.29, 35.61], [2.72, 1.03, 34.92], [0.23, 5.75, 34.18], [1.73, 4.06, 34.24], [3.17, 20.35, 34.4], [0.71, 0.26, 34.02], [2.78, 17.09, 33.49], [0.18, 2.2, 32.96], [2.97, 19.1, 32.47], [1.1, 20.3, 32.7], [3.18, 4.95, 32.23], [2.2, 2.92, 32.34], [1.14, 17.88, 31.63], [0.12, 6.06, 30.31], [1.13, 4.12, 30.8], [3.89, 19.82, 30.55]], "relaxed_positions_A": [[0.03, 5.42, 6.77], [0.01, 0.6, 8.38], [2.01, 4.71, 8.33], [3.97, 3.27, 9.81], [2.0, 6.66, 10.18], [1.99, 1.91, 11.62], [0.0, 5.43, 11.64], [1.99, 4.36, 13.21], [3.98, 0.38, 13.32], [0.0, 2.91, 14.9], [1.99, 6.55, 14.9], [0.0, 5.44, 16.48], [1.99, 1.47, 16.59], [1.99, 4.0, 18.17], [0.0, 0.37, 18.17], [1.99, 6.53, 19.75], [3.98, 2.56, 19.86], [0.0, 5.09, 21.44], [1.99, 1.46, 21.44], [0.0, 0.35, 23.02], [1.99, 3.65, 23.13], [2.01, 6.14, 24.77], [0.01, 2.59, 24.7], [2.01, 1.37, 26.12], [0.03, 4.78, 26.49], [3.9, 0.02, 27.9], [2.07, 3.37, 27.91], [0.09, 2.45, 29.4], [0.03, 12.69, 6.77], [0.01, 7.87, 8.38], [2.01, 11.98, 8.33], [3.97, 10.54, 9.81], [2.0, 13.93, 10.18], [1.99, 9.18, 11.62], [0.0, 12.7, 11.64], [1.99, 11.63, 13.21], [3.98, 7.65, 13.32], [0.0, 10.18, 14.9], [1.99, 13.82, 14.9], [0.0, 12.71, 16.48], [1.99, 8.74, 16.59], [1.99, 11.27, 18.17], [0.0, 7.64, 18.17], [1.99, 13.8, 19.75], [3.98, 9.83, 19.86], [0.0, 12.36, 21.44], [1.99, 8.73, 21.44], [0.0, 7.62, 23.02], [1.99, 10.92, 23.13], [2.0, 13.49, 24.71], [0.01, 9.84, 24.69], [2.02, 8.75, 26.32], [0.01, 12.11, 26.4], [0.03, 7.55, 28.09], [2.08, 10.9, 27.96], [0.13, 10.52, 29.66], [0.03, 19.96, 6.77], [0.01, 15.14, 8.38], [2.01, 19.25, 8.33], [3.97, 17.81, 9.81], [2.0, 21.2, 10.18], [1.99, 16.45, 11.62], [0.0, 19.97, 11.64], [1.99, 18.9, 13.21], [3.98, 14.92, 13.32], [0.0, 17.45, 14.9], [1.99, 21.09, 14.9], [0.0, 19.98, 16.48], [1.99, 16.01, 16.59], [1.99, 18.54, 18.17], [0.0, 14.91, 18.17], [1.99, 21.07, 19.75], [3.98, 17.1, 19.86], [0.0, 19.63, 21.44], [1.99, 16.0, 21.44], [0.0, 14.89, 23.02], [1.99, 18.19, 23.13], [1.91, 20.68, 24.66], [3.96, 17.05, 24.72], [1.99, 15.95, 26.4], [3.81, 19.19, 26.36], [0.01, 14.53, 28.16], [1.73, 18.22, 27.96], [1.84, 20.4, 29.42], [1.4, 12.11, 53.87], [2.88, 9.85, 53.63], [3.43, 11.59, 54.72], [3.36, 11.99, 52.4], [2.29, 8.15, 52.47], [0.97, 10.07, 51.95], [3.78, 14.69, 51.73], [1.84, 14.1, 52.52], [0.35, 7.53, 51.6], [1.36, 12.52, 51.06], [3.98, 16.56, 50.38], [1.64, 14.88, 50.1], [2.62, 9.01, 50.4], [3.86, 11.09, 50.19], [1.95, 6.5, 49.54], [0.38, 12.84, 48.75], [2.33, 8.4, 48.28], [0.98, 10.23, 48.27], [3.72, 15.67, 48.26], [2.35, 13.86, 48.24], [0.36, 7.49, 47.61], [2.35, 12.03, 46.9], [0.37, 16.57, 46.27], [1.71, 14.74, 46.25], [2.97, 9.29, 46.25], [0.35, 11.12, 46.24], [2.34, 6.57, 45.6], [0.35, 12.93, 44.88], [2.33, 8.4, 44.26], [0.98, 10.23, 44.25], [3.72, 15.67, 44.24], [2.35, 13.86, 44.22], [0.36, 7.49, 43.6], [2.35, 12.03, 42.88], [0.37, 16.57, 42.25], [1.71, 14.74, 42.23], [2.97, 9.29, 42.23], [0.35, 11.12, 42.22], [2.34, 6.57, 41.59], [0.35, 12.93, 40.87], [2.33, 8.4, 40.24], [0.98, 10.23, 40.23], [3.72, 15.67, 40.22], [2.35, 13.86, 40.21], [0.36, 7.49, 39.58], [2.35, 12.03, 38.86], [0.37, 16.57, 38.23], [1.71, 14.74, 38.21], [2.97, 9.29, 38.22], [0.35, 11.12, 38.2], [2.34, 6.57, 37.57], [0.35, 12.93, 36.85], [2.33, 8.4, 36.22], [0.98, 10.23, 36.21], [3.72, 15.67, 36.2], [2.35, 13.86, 36.19], [0.36, 7.55, 35.55], [2.23, 12.05, 34.79], [0.84, 16.45, 34.38], [2.29, 14.51, 33.92], [3.01, 9.4, 34.32], [0.26, 11.3, 34.09], [2.17, 6.92, 33.64], [0.85, 12.86, 32.53], [2.17, 8.85, 32.27], [0.28, 10.28, 32.02], [0.34, 15.36, 32.48], [2.79, 13.81, 31.75], [0.15, 7.66, 32.14], [0.56, 16.69, 29.84], [2.41, 15.84, 30.81], [2.12, 6.74, 30.97], [1.4, 1.21, 53.87], [2.88, 20.75, 53.63], [3.43, 0.68, 54.72], [3.36, 1.08, 52.4], [2.29, 19.06, 52.47], [0.97, 20.97, 51.95], [3.78, 3.78, 51.73], [1.84, 3.19, 52.52], [0.35, 18.44, 51.6], [1.36, 1.62, 51.06], [3.98, 5.65, 50.38], [1.64, 3.97, 50.1], [2.62, 19.91, 50.4], [3.86, 0.18, 50.19], [1.95, 17.4, 49.54], [0.38, 1.94, 48.75], [2.33, 19.31, 48.28], [0.98, 21.13, 48.27], [3.72, 4.77, 48.26], [2.35, 2.95, 48.24], [0.36, 18.39, 47.61], [2.35, 1.13, 46.9], [0.37, 5.66, 46.27], [1.71, 3.84, 46.25], [2.97, 20.2, 46.25], [0.35, 0.21, 46.24], [2.34, 17.48, 45.6], [0.35, 2.03, 44.88], [2.33, 19.31, 44.26], [0.98, 21.13, 44.25], [3.72, 4.77, 44.24], [2.35, 2.95, 44.22], [0.36, 18.39, 43.6], [2.35, 1.13, 42.88], [0.37, 5.66, 42.25], [1.71, 3.84, 42.23], [2.97, 20.2, 42.23], [0.35, 0.21, 42.22], [2.34, 17.48, 41.59], [0.35, 2.03, 40.87], [2.33, 19.31, 40.24], [0.98, 21.13, 40.23], [3.72, 4.77, 40.22], [2.35, 2.95, 40.21], [0.36, 18.39, 39.58], [2.35, 1.13, 38.86], [0.37, 5.66, 38.23], [1.71, 3.84, 38.21], [2.97, 20.2, 38.22], [0.35, 0.21, 38.2], [2.34, 17.48, 37.57], [0.35, 2.03, 36.85], [2.33, 19.31, 36.22], [0.98, 21.13, 36.21], [3.72, 4.77, 36.2], [2.35, 2.95, 36.19], [0.33, 18.31, 35.66], [2.75, 1.01, 34.97], [0.27, 5.75, 34.22], [1.66, 3.96, 34.29], [3.24, 20.32, 34.44], [0.73, 0.25, 34.06], [2.81, 17.07, 33.47], [0.16, 2.17, 32.97], [2.97, 19.08, 32.49], [1.14, 20.31, 32.72], [3.2, 4.92, 32.31], [2.18, 2.9, 32.35], [1.11, 17.89, 31.66], [0.15, 6.05, 30.27], [1.16, 4.13, 30.8], [3.86, 19.88, 30.58]], "largest_force_eV_per_A": 0.033}, "notes_on_the_results": {"warnings": ["NaInSe₂'s bare levels, and so the dipole, are those of its partly filled plane, and may be far from a real surface's. So may the line-up, where the crystals hardly bond.", "The slab of Cu₂S carries a field, by which its levels are put 0.13 eV higher at the interface than in its middle. The values are less sure for that.", "Cu₂S's bare levels, and so the dipole, are those of its partly filled plane, and may be far from a real surface's. So may the line-up, where the crystals hardly bond.", "In r²SCAN's narrower gaps the two crystals' bands overlap, so charge that passes between them may make the offsets too small.", "The joined cell has rearranged, moving an atom of Se in NaInSe₂ by 3.8 Å and an atom of Cu in Cu₂S by 3.0 Å, and another search could end elsewhere.", "The crystals have begun to react or mix, and the values include that. These atoms have lost at least half of their shortest bonds to their own crystal, and are bonded to the other: 1 Cu of Cu₂S (from S to Se).", "Alone, the slab of Cu₂S has rearranged, moving an atom of Cu by 1.5 Å. Its bare levels are that slab's, and the work is measured against it."]}, "run_times": ["structure search with the learned potential PET-MAD and D3 (228 atoms): 991 s on 16 vCPUs (AMD EPYC).", "r²SCAN+rVV10 potentials and edges of a bulk crystal in our DFT code, 2 runs (4 to 12 atoms): 10 to 11 s each on 16 vCPUs (AMD EPYC, Intel Xeon).", "HSE06 band edges of a bulk crystal in our DFT code, 2 runs (4 to 12 atoms): 7 to 13 s each on 16 vCPUs (AMD EPYC).", "r²SCAN+rVV10 relaxation of a slab in our DFT code, 3 runs (84 to 228 atoms): 155 to 1,740 s each on 16 vCPUs (AMD EPYC).", "r²SCAN+rVV10 single point of a slab in our DFT code (228 atoms): 625 s on 60 vCPUs (Intel Xeon).", "r²SCAN+rVV10 single point of a slab in our DFT code, 2 runs (84 to 144 atoms): 97 to 216 s each on 16 vCPUs (AMD EPYC)."]}